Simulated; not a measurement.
{"property": "local vibrational modes of a defect", "host": "α-Al₂O₃", "formula": "Al2O3", "defect": "C on a site of Al paired with Ca on a site of Al", "symbol": "C_Al–Ca_Al", "charge": "-3", "space_group_of_the_host": "R-3c", "series": ["Local modes of C on a site of Al paired with another defect, in α-Al₂O₃", "Local modes of C_Al–Ca_Al in α-Al₂O₃, by charge", "Local modes of C_Al–Ca_Al(-3) across hosts"], "method": "Every value is calculated by DFT, and not measured, in the plane-wave PAW program VASP 6.6.1, and is in the meta-GGA r²SCAN unless it's under another method's name. The cell has 80 sites, on the lattice of r²SCAN in our DFT code, with one mean-value k-point, a cutoff of 500 eV and the PAW files Al, C_GW_new, Ca_sv_GW and O_GW_new. Its charge has a uniform background, and its forces no correction for that. Each run began with a rough one in PBEsol, from neutral atoms, whose mismatch in charge can set off a BRMIX warning there. The form and spin that it starts from were the lowest at this charge in HSE06, in a search of many sites, shapes and spins in our DFT code, on an earlier build, in which this charge is stable for some Fermi levels. That leaves out states whose carrier spreads into the host's bands. Such a search misses a lower form in about 4% of cases. r²SCAN relaxed that start, and moved the light atom (C#1) by ±0.02 Å along three axes. The other force constants began as the perfect supercell's in r²SCAN, with guessed springs for new bonds. Those that a local mode needs were then calculated, by further moves along it, until at least 95% of it lay along calculated moves. That analysis is by our own code. To compare methods, the screened hybrid HSE06 and the GGAs PBEsol and RPBE were each set to relax the defect in that cell, and to move it there along the highest of those modes, up to three (only the highest of a degenerate set), allowing for a small change in their shape. All keep that one lattice. Each method's own would change its values. There is no dispersion term, spin–orbit coupling, temperature or zero-point expansion of the lattice.", "lab_check": "For modes of heavier atoms, r²SCAN passed a check against 45 measured lines in semiconductors, with none in an oxide. It found no mode for one. Its harmonic values of the rest were 2.0% off on average and 9% at worst, and its changes between defects in one host were 8% off, with the right sign in 269 of the 270 that were over 3%. HSE06 was about 2% off, and PBEsol and RPBE 3 to 4% too low. Over both H and heavier atoms, 45 isotope shifts were 4.6% off. Most of the measured lines were read in abstracts, reviews and tables, and no mode in a gap of the host's bands was among them.", "known_error": "In 95 defects in oxides, nitrides and other crystals with wide gaps, a cell of about twice this size changed local modes by 0.5% on average and 2.6% at most, but for one that relaxed otherwise. A 2×2×2 k-mesh changed those of about 120 defects by 0.2% on average and 3% at most. Harder PAW files at 950 eV changed 115 defects' modes by 0.5% on average and 7% at most. Moving every atom changed three defects' by at most 0.2%. A mode near a band's edge can count as local in one cell and not in another, and one can be missed if it's weakly localised, above all in a gap, or if it lies mostly on a displaced neighbour. Under 1,000 cm⁻¹ HSE06's values, which come from its forces, are now and then rough. ", "definitions": "A local mode here lies outside the perfect crystal's phonon bands (over 1% above their top, or in a gap and 2.5% clear of them), and has at least 30% of its kinetic energy on the light atoms and their neighbours. The defect's other atoms may have modes of their own, which are given apart, and only where they were calculated and lie over 2% above the bands. The point group is that of the atoms within about 3 Å of the defect, to 0.05 Å. Modes that it makes degenerate are given as one, at their mean, since the cell's shape and its k-points can split them, and can lower the point group too. Wavenumbers are harmonic unless they're called anharmonic, and are for each element's commonest isotope. Whether a mode shows in infrared absorption or Raman scattering isn't calculated. A light atom's force constants and own wavenumbers are with every other atom held, along its three principal axes, and aren't lines of a spectrum. Its quartiles are those of the wavenumbers among which its kinetic energy along that axis is shared once all atoms move. Inside the host's bands these are rough, since they rest mostly on the perfect crystal's force constants, and are no sharp lines. A small v is a vacancy.", "structure_in_r²SCAN": {"shape": "One Ca lies 0.41 Å from a 6-fold site of Al, with 6 O at 2.06 to 2.39 Å and 1 C at 2.75 Å. One C lies between the sites, with 2 O at 1.41 to 1.48 Å, 1 Al at 2.06 Å and 1 Ca at 2.75 Å. A 6-fold site of Al is empty, 2.93 Å from the Ca and 1.32 Å from the C. Those two atoms are 2.75 Å apart.", "point_group": "C1", "atoms_Å": {"C#1": "0.000 0.000 0.000", "O#2": "0.845 1.050 0.414", "O#3": "0.529 -1.330 0.372", "Al#4": "-0.295 0.111 -2.039", "Ca#5": "-0.342 2.728 -0.012"}, "largest_force_left_eV/Å": 0.007}, "electrons_in_r²SCAN": {"net_spin_μB": 1, "moments_in_the_atoms'_spheres_μB": {"C#1": 0.53}, "least_gap_within_one_spin_at_the_k_point_eV": 4.25, "energies_of_other_net_spins_above_it_unrelaxed_eV": {"3 μB": 6.2}}, "top_of_the_host's_phonon_bands_in_r²SCAN": "877 cm⁻¹, from the force constants of a perfect cell of 190 sites. Those lack the long-range field of the longest longitudinal optical waves, which may lie higher, or in a gap. Without that field a gap among the optical bands can also close, and a mode in it then isn't listed.", "local_modes": [{"r²SCAN_wavenumber_cm⁻¹": 1070, "degeneracy": 1, "lies": "22% above the host's phonon bands", "shares_of_its_kinetic_energy": {"C#1": 0.55, "O#2": 0.34, "O#3": 0.05}, "moves_for_a_longest_of_1": {"C#1": "-0.77 -0.29 -0.57", "O#2": "0.53 0.30 0.31", "O#3": "0.19 -0.13 0.10", "Al#4": "-0.01 -0.02 0.08"}, "changes_of_bonds_with_those_moves": {"C#1–O#2": 1.48, "C#1–O#3": 0.37, "C#1–Al#4": -0.73, "C#1–Ca#5": 0.2}, "direction_of_C#1's_move": "55° from the c axis", "isotopes_in_r²SCAN": [{"change": "¹³C in place of ¹²C at C#1", "wavenumber_cm⁻¹": 1047, "shift_cm⁻¹": -22.7}, {"change": "¹⁸O in place of ¹⁶O at O#2", "wavenumber_cm⁻¹": 1050, "shift_cm⁻¹": -20.0}], "by_method_cm⁻¹": {"r²SCAN": 1070, "HSE06": 1108, "PBEsol": 1051, "RPBE": 1046}, "methods'_range_as_%_of_their_mean": 5.8}], "modes_above_the_bands_on_the_defect's_other_atoms": [{"r²SCAN_wavenumber_cm⁻¹": 908, "atom_with_the_largest_share": "C (16%), 0.0 Å from the nearest light atom, with O at 1.41 Å, O at 1.48 Å, Al at 2.06 Å and Ca at 2.75 Å"}], "light_atoms_in_r²SCAN": [{"atom": "C#1", "neighbours_Å": {"O#2": 1.409, "O#3": 1.479, "Al#4": 2.063, "Ca#5": 2.75}, "principal_axes": [{"axis": "-0.80 -0.20 -0.57", "force_constant_eV/Å²": 33.9, "own_wavenumber_cm⁻¹": 876, "quartiles_cm⁻¹": [590, 1070, 1070]}, {"axis": "0.01 -0.95 0.32", "force_constant_eV/Å²": 21.8, "own_wavenumber_cm⁻¹": 703, "quartiles_cm⁻¹": [430, 740, 880]}, {"axis": "-0.60 0.25 0.76", "force_constant_eV/Å²": 15.2, "own_wavenumber_cm⁻¹": 587, "quartiles_cm⁻¹": [430, 640, 680]}]}], "bonds_by_method_Å": {"C#1–O#2": {"r²SCAN": 1.409, "HSE06": 1.4, "PBEsol": 1.405, "RPBE": 1.413}}, "host_crystal": {"primitive_cell_Å": ["-4.7596 0.0000 0.0000", "2.3798 -4.1219 0.0000", "-2.3798 1.3740 4.3321"], "supercell_matrices": {"80 sites": [[-2, -2, 0], [-2, 0, 0], [0, 0, -2]]}}, "run_times": ["r²SCAN relaxation, force constants and local modes, in VASP, in the small cell (80 atoms): 2,729 s on 16 vCPUs (AMD EPYC).", "HSE06 relaxation and displacements, in VASP, in the small cell (80 atoms): 2,824 s on 32 vCPUs (AMD EPYC).", "PBEsol relaxation and displacements, in VASP, in the small cell (80 atoms): 612 s on 16 vCPUs (AMD EPYC).", "RPBE relaxation and displacements, in VASP, in the small cell (80 atoms): 437 s on 16 vCPUs (Intel Xeon).", "r²SCAN single point at another spin, in VASP, in the small cell (80 atoms): 111 s on 16 vCPUs (AMD EPYC)."]}